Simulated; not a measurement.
{"material": "amorphous Si₈₁La₁₉ oxynitride with 29% N", "family": "silicate, aluminate and oxynitride glasses", "design": {"Al": 0, "Mg": 0, "Sr": 0, "La": 19, "Y": 0, "Sc": 0, "Ta": 0, "Ti": 0, "nitrogen": 29}, "nominal_atomic_percent": {"Si": 30.41, "La": 7.13, "O": 44.35, "N": 18.11}, "method": "One small cell of this glass, which a learned potential quenched from the melt. r²SCAN in the DFT code relaxed the atoms without spin, in a cell whose volume the potential had set, and HSE06 was run on the result. A gap lies between a cell's highest filled and lowest empty levels at Γ, so tail and defect states count. The formation energy is from the elements' crystals and O₂ and N₂ molecules, with no correction. The quench is many orders of magnitude faster than any real melt's, and the glass has no hydrogen or pores, so a deposited film may be denser or lighter. This composition may crystallise, unmix or lose nitrogen when it is really melted.", "check_against_measurements": "None of these values has been checked against measurements.", "atoms_in_the_cell": {"La": 6, "N": 14, "O": 36, "Si": 24}, "shows_crystalline_order": false, "formation_energy_ev_per_atom": -2.483, "r2scan_gap_ev": 2.789, "hse06_gap_ev": 4.312, "relaxation": {"converged": true, "steps": 12, "energy_change_ev": -0.273, "largest_force_left_ev_per_angstrom": 0.026}, "structure_from_the_learned_potential": {"cubic_cell_side_angstrom": 10.315, "positions_angstrom": {"La": [[9.393, 1.576, 3.844], [1.005, 1.553, 7.243], [4.194, 6.386, 5.476], [1.324, 5.106, 1.498], [3.751, 3.108, 3.518], [5.874, 9.886, 3.048]], "N": [[9.377, 4.616, 8.169], [5.657, 2.319, 7.143], [6.833, 1.567, 9.893], [4.403, 9.164, 10.226], [1.212, 3.058, 10.028], [3.522, 8.415, 3.675], [8.831, 3.296, 1.004], [3.982, 1.799, 9.61], [8.077, 5.701, 2.651], [10.028, 3.29, 5.707], [7.198, 0.577, 5.191], [9.881, 7.029, 9.619], [9.32, 6.048, 5.712], [1.283, 0.006, 3.334]], "O": [[7.682, 6.739, 7.795], [1.574, 5.408, 5.509], [5.727, 3.853, 9.348], [7.712, 5.612, 10.222], [7.363, 1.254, 2.268], [4.96, 10.126, 6.654], [0.216, 8.925, 1.222], [9.768, 0.464, 5.985], [5.196, 5.104, 7.295], [8.421, 8.561, 6.081], [4.808, 6.501, 9.512], [4.846, 1.293, 4.502], [9.477, 1.455, 9.294], [0.365, 9.22, 8.923], [6.472, 3.709, 1.536], [8.314, 9.519, 10.167], [6.794, 6.744, 5.081], [3.267, 4.385, 9.052], [10.302, 1.242, 1.447], [2.318, 2.864, 5.531], [3.738, 7.89, 7.016], [1.005, 7.834, 4.585], [0.943, 7.351, 7.106], [7.443, 8.403, 3.137], [7.505, 4.101, 6.188], [2.821, 10.214, 8.227], [1.107, 3.76, 3.383], [2.318, 7.371, 9.318], [7.784, 0.123, 7.78], [5.46, 6.801, 2.864], [5.144, 4.14, 5.032], [2.382, 9.837, 5.763], [3.256, 6.992, 1.202], [2.217, 0.295, 0.602], [3.168, 5.678, 3.316], [3.185, 3.69, 1.272]], "Si": [[4.75, 5.037, 8.886], [5.94, 3.864, 6.417], [8.006, 7.024, 6.202], [8.07, 0.569, 9.279], [7.792, 4.776, 1.317], [2.044, 9.126, 4.254], [8.276, 10.155, 6.254], [0.9, 7.656, 8.654], [5.708, 1.049, 5.892], [9.085, 4.46, 6.538], [1.136, 3.867, 5.03], [3.768, 7.643, 10.064], [3.833, 7.056, 2.716], [7.086, 6.831, 3.348], [0.562, 6.71, 5.675], [7.307, 2.359, 1.084], [10.104, 2.384, 0.229], [9.696, 8.671, 10.168], [8.663, 5.913, 8.913], [3.514, 9.461, 6.908], [5.538, 2.273, 8.935], [1.041, 10.285, 1.692], [3.436, 0.134, 9.809], [2.902, 3.113, 10.078]]}}, "structure_relaxed_by_dft": {"cubic_cell_side_angstrom": 10.315, "positions_angstrom": {"La": [[9.393, 1.461, 3.881], [0.765, 2.051, 7.424], [4.124, 6.425, 5.581], [1.51, 5.334, 1.518], [3.802, 3.117, 3.515], [5.985, 9.808, 3.191]], "N": [[9.456, 4.5, 8.02], [5.68, 2.323, 7.183], [6.801, 1.525, 9.964], [4.338, 9.155, 9.992], [1.183, 2.928, 9.948], [3.592, 8.448, 3.735], [8.825, 3.239, 1.027], [3.964, 1.776, 9.643], [8.069, 5.719, 2.577], [10.017, 3.348, 5.51], [7.168, 0.504, 5.28], [9.849, 6.926, 9.591], [9.321, 6.078, 5.633], [1.298, 10.291, 3.307]], "O": [[7.733, 6.606, 7.732], [1.583, 5.456, 5.452], [5.674, 3.811, 9.41], [7.747, 5.431, 10.133], [7.387, 1.242, 2.337], [4.871, 10.167, 6.691], [0.218, 8.821, 1.246], [9.706, 0.589, 6.144], [5.22, 5.093, 7.332], [8.5, 8.569, 6.169], [4.76, 6.427, 9.543], [4.875, 1.345, 4.528], [9.418, 1.407, 9.347], [0.353, 9.133, 8.977], [6.477, 3.673, 1.564], [8.313, 9.454, 10.233], [6.801, 6.814, 5.054], [3.209, 4.322, 8.967], [10.279, 1.166, 1.467], [2.321, 2.953, 5.491], [3.62, 7.97, 7.071], [1.048, 7.843, 4.558], [0.914, 7.337, 7.094], [7.709, 8.438, 3.227], [7.485, 4.119, 6.119], [2.657, 0.025, 8.186], [1.23, 3.889, 3.284], [2.251, 7.213, 9.378], [7.703, 0.068, 7.865], [5.602, 7.083, 2.753], [5.118, 4.168, 5.06], [2.372, 9.883, 5.706], [3.31, 7.123, 1.237], [2.19, 0.218, 0.589], [3.364, 5.728, 3.291], [3.171, 3.741, 1.208]], "Si": [[4.707, 4.979, 8.888], [5.933, 3.866, 6.423], [8.021, 7.039, 6.176], [8.026, 0.497, 9.357], [7.804, 4.726, 1.298], [2.089, 9.142, 4.258], [8.275, 10.154, 6.363], [0.864, 7.596, 8.649], [5.677, 1.046, 5.936], [9.071, 4.478, 6.385], [1.169, 3.931, 4.917], [3.74, 7.631, 10.001], [3.965, 7.148, 2.73], [7.202, 6.904, 3.323], [0.559, 6.745, 5.638], [7.308, 2.324, 1.145], [10.083, 2.322, 0.281], [9.679, 8.577, 10.195], [8.707, 5.77, 8.852], [3.393, 9.547, 6.927], [5.529, 2.242, 8.977], [1.025, 10.212, 1.674], [3.346, 0.13, 9.731], [2.862, 3.088, 10.055]]}}, "run_times": ["a learned potential's quench at 7 K/ps in LAMMPS, 4 melts to a run, 4 runs (400 to 402 atoms): 4,131 to 5,587 s each on 4 vCPUs (AMD EPYC).", "a learned potential's quench of 6 small cells in LAMMPS (80 atoms): 349 s on 4 vCPUs (AMD EPYC).", "r²SCAN relaxation, 6 runs (77 to 80 atoms): 33 to 83 s each on 16 vCPUs (AMD EPYC, Intel Xeon).", "r²SCAN single point, 6 runs (77 to 80 atoms): 5 to 10 s each on 16 vCPUs (AMD EPYC).", "HSE06 single point, 6 runs (77 to 80 atoms): 12 to 23 s each on 16 vCPUs (AMD EPYC, Intel Xeon)."]}